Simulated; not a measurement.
{"formula": "Zr2(PO4)2(SeO4)", "space_group": "Cc", "property": "surface energy and band edges", "of": {"face": "(1 1 -1)", "terminations": ["2 O, with O at 1.21 Å beneath it as cut", "2 O, with O at 1.06 Å beneath it as cut"]}, "method": {"name": "r²SCAN on a slab", "program": "dft"}, "notes": ["The cut parts a slightly buckled plane of atoms, and a face that ends in the whole plane can have very different values.", "The cut breaks 4.8 Zr–O (1.98 to 2.15 Å) bonds per nm², for the two new faces together.", "The slab's two sides differ, so its energy and stress are their means, and any pair of numbers is in the order of the terminations.", "The slab is bare and stoichiometric. A learned potential (PET-OMat) chose its cut.", "The remaining notes are on the crystal's structure and ground state.", "The gap in r²SCAN is typically 20 to 30% too narrow, by our tests."], "caution": "Some of these results are doubtful; see the notes after them.", "values": {"mean_surface_energy_J_per_m2": null, "ionisation_energy_eV": null, "electron_affinity_eV": null}, "structure": {"cell": {"a": 15.538, "b": 9.019, "c": 9.275, "beta": 124.07}, "sites": [["Zr", "4a", 0, 0.2306, 0], ["Zr", "4a", 0.2155, 0.2543, 0.6441], ["P", "4a", 0.1124, 0.0274, 0.8272], ["P", "4a", 0.2472, 0.3933, 0.3257], ["Se", "4a", 0.4588, 0.0964, 0.8075], ["O", "4a", 0.0332, 0.068, 0.1702], ["O", "4a", 0.0485, 0.1234, 0.8715], ["O", "4a", 0.0617, 0.3231, 0.4692], ["O", "4a", 0.1473, 0.3209, 0.1747], ["O", "4a", 0.1702, 0.1279, 0.7764], ["O", "4a", 0.1859, 0.072, 0.4809], ["O", "4a", 0.2422, 0.4389, 0.7904], ["O", "4a", 0.2549, 0.368, 0.4967], ["O", "4a", 0.3447, 0.3296, 0.3446], ["O", "4a", 0.3646, 0.1668, 0.8156], ["O", "4a", 0.463, 0.0821, 0.3317], ["O", "4a", 0.4433, 0.127, 0.6218]], "relaxed_in": "r²SCAN", "starting_structure": "a guess, made by putting other elements into another crystal's structure, and relaxing or resizing it with learned potentials", "slab": {"atoms": 102, "thickness_A": 19.4, "surface_cell": {"a": 8.98, "b": 9.27, "gamma": 90.2}}}, "ground_state": {"method": "r²SCAN", "program": "dft", "energy_above_hull_meV_per_atom": 0, "magnetic_order": "none"}, "notes_on_the_results": {"notes": ["As cut, the slab has an electric field inside, from a polar cut or from charge that passes between its sides, and it wasn't relaxed. Another termination of this face needn't have one. Such a field tilts a slab's levels, and makes its energy depend on its thickness. So its figures are unreliable, and none is given as a value."], "on_the_method": {"known_error": "None applies, since it gives no value."}}, "run_times": {"this_property": ["The learned potential PET-OMat, first guess at the structure, which DFT may not use (34 atoms): 16 s on 4 vCPUs (AMD EPYC).", "The learned potential PET-OMat, screening and relaxations of candidate slabs, 6 runs: from 2.7 min (at most 128 atoms, 1 face) to 19 min (at most 128 atoms, 13 faces) on 16 vCPUs (AMD EPYC), summing to 41 min.", "r²SCAN single point, 21 runs: from 18 s (34 atoms, 36 k-points) to 13 min (170 atoms, 35 k-points, cell with vacuum) on 16 vCPUs (Intel Xeon), summing to 79 min.", "r²SCAN relaxation in a fixed cell, 2 runs (4 k-points, cell with vacuum, 7 steps): 54 s (68 atoms) and 63 s (102 atoms) on 16 vCPUs (Intel Xeon).", "r²SCAN single point with band energies (102 atoms, 9 k-points, bands at 20 k-points, cell with vacuum): 3.8 min on 16 vCPUs (Intel Xeon).", "r²SCAN single point with band energies, 2 runs (34 atoms, bands at 1 k-point): 29 s (12 k-points) and 34 s (16 k-points) on 4 vCPUs (Intel Xeon).", "HSE06 single point with band energies (34 atoms, 12 k-points, bands at 1 k-point): 83 s on 16 vCPUs (Intel Xeon).", "HSE06 single point (68 atoms, 4 k-points, cell with vacuum): 3.0 min on 16 vCPUs (Intel Xeon).", "Together these used 35 vCPU-hours.", "These runs were for 6 cuts of its faces together."]}}